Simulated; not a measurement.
{"formula": "CsSnBO3", "space_group": "P2_13", "property": "elastic stiffness", "method": {"name": "r²SCAN, from the stresses under strains of about 1% with the atoms relaxed, at 0 K", "program": "dft", "known_error": "In our tests of r²SCAN on semiconductors and insulators without moments, the bulk modulus was typically 6% from the measured one (167 crystals), and the shear modulus 4%, mostly too high (57)."}, "notes": ["The constants are the independent ones, in Voigt's notation.", "The first three moduli are a polycrystal's, as Hill's means of Reuss's and Voigt's bounds, and they give the sound speeds and the Debye temperature. The hydrostatic bulk modulus is a single crystal's, in the limit of zero pressure. The minimum conductivity is Cahill's estimate of what vibrations alone would carry in the same solid fully disordered, at high temperature, and isn't the crystal's.", "An elastically stable crystal can still have unstable vibrations.", "The values leave out spin–orbit coupling.", "The remaining notes are on the crystal's structure and ground state.", "The gap in r²SCAN is typically 20 to 30% too narrow, by our tests."], "values": {"bulk_modulus_GPa": 23.7, "shear_modulus_GPa": 6.7, "young_modulus_GPa": 18.3, "poisson_ratio": 0.37, "elastically_stable": true, "elastic_constants_GPa": {"C11": 36.6, "C12": 17.3, "C44": 5.2}, "density_g_per_cm3": 4.06, "hydrostatic_bulk_modulus_GPa": 23.7, "bulk_modulus_bounds_GPa": [23.7, 23.7], "shear_modulus_bounds_GPa": [6.4, 7.0], "universal_anisotropy_index": 0.5, "bulk_over_shear_modulus": 3.56, "young_moduli_along_x_y_z_GPa": [25.5, 25.5, 25.5], "linear_compressibilities_along_x_y_z_per_TPa": [14.0, 14.0, 14.0], "longitudinal_sound_speed_km_per_s": 2.84, "transverse_sound_speed_km_per_s": 1.28, "mean_sound_speed_km_per_s": 1.45, "debye_temperature_K": 156, "minimum_lattice_thermal_conductivity_W_per_m_K": 0.39}, "structure": {"cell": {"a": 7.98}, "sites": [["Cs", "4a", 0.3153, 0.3153, 0.3153], ["Sn", "4a", 0.7003, 0.7003, 0.7003], ["B", "4a", 0.0728, 0.0728, 0.0728], ["O", "12b", 0.0219, 0.7114, 0.4679]], "relaxed_in": "r²SCAN", "starting_structure": "a guess, made by putting other elements into another crystal's structure, and relaxing or resizing it with learned potentials"}, "ground_state": {"method": "r²SCAN", "program": "dft", "energy_above_hull_meV_per_atom": 0, "magnetic_order": "none"}, "run_times": {"this_property": ["r²SCAN relaxation in a fixed cell for the elastic constants, 3 runs (24 atoms, 54 k-points): from 19 s (4 steps) to 82 s (6 steps) on 16 vCPUs, summing to 2.1 min."]}}